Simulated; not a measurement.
{"formula": "Mg2Ir3Sn", "space_group": "P-3m1", "property": "orbital make-up of the electronic states", "method": {"name": "r²SCAN, with Löwdin's projections of the states", "program": "our DFT code", "known_error": "In our tests on 61 crystals, our DFT code and VASP agreed within 0.05 eV on a centre and 1 point on a share nine times in ten, but another choice of orbitals often changes a share by 10 to 60% of itself, and typically moves a centre by 0.1 eV, or by 0.3 for an early metal's d and 0.7 for a metal's p."}, "notes": ["Our DFT code projects the states on free atoms' orbitals, made orthogonal by Löwdin's method, and our own script averages over energy, so counts and shares are approximate.", "A shell's centre is the mean energy of the middle 80% of its filled states, over all its element's atoms, and its marks are the means around their 10% and 90% points. Its count includes its share of the bonds, so a formally empty shell has one too.", "Energies are from the Fermi level, and states are counted down to −12 eV, or −17 for Sn 5s and Sn 5p. A shell may have gaps between its marks, so its centre is a mean and needn't be a level. Weight in a distant band can pull a mark far out, and the centre too.", "Densities of states are of both spins, and are converged to about 5%, except beside narrow peaks and in dips. Those at the Fermi level are averaged over about 0.1 eV, so beside a steep edge they take in its tail.", "The rest of the states lies in shells that aren't named, such as most elements' outer s, or in no orbital, as between the atoms. Most metals' empty p shells aren't projected on, so their neighbours' counts and shares take in part of that weight.", "These states are calculated without spin–orbit coupling, which would split Ir 5d and Sn 5p."], "caution": "The crystal's structure or ground state is in some doubt; see the notes after the results.", "values": {"filled_shells": {"Ir 5d": {"electrons_per_atom": 8.4, "centre_eV": -2.58, "lower_mark_eV": -4.7, "upper_mark_eV": -1.1}, "Sn 5s": {"electrons_per_atom": 1.3, "centre_eV": -8.95, "lower_mark_eV": -10.4, "upper_mark_eV": -4.3}, "Sn 5p": {"electrons_per_atom": 2.9, "centre_eV": -4.65, "lower_mark_eV": -6.8, "upper_mark_eV": -1.5}}, "states_at_the_fermi_level_per_eV_per_atom": 0.19, "mean_states_per_eV_per_atom_in_ranges_from_the_fermi_level": {"−1.5 to 0 eV": 0.72, "−0.3 to 0 eV": 0.21, "0 to 0.3 eV": 0.19, "0 to 1.5 eV": 0.31}, "shares_at_the_fermi_level_percent": {"Ir 5d": 63, "Sn 5p": 10, "Sn 5s": 3, "the rest": 25}, "states_at_the_fermi_level_per_eV_per_atom_of_its_element": {"Ir 5d": 0.23, "Sn 5s": 0.028, "Sn 5p": 0.11}}, "structure": {"cell": {"a": 4.43, "c": 5.412}, "sites": [["Mg", "2d", "1/3", "2/3", 0.1554], ["Ir", "1a", 0, 0, 0], ["Ir", "2d", "1/3", "2/3", 0.6634], ["Sn", "1b", 0, 0, 0.5]], "relaxed_in": "r²SCAN", "starting_structure": "a guess, made by putting other elements into another crystal's structure, and relaxing or resizing it with learned potentials"}, "ground_state": {"method": "r²SCAN", "program": "our DFT code", "energy_above_hull_meV_per_atom": 0, "magnetic_order": "none"}, "notes_on_the_results": {"notes": ["Within 1.5 eV of the Fermi level the density of states, per eV and atom and averaged over about 0.1 eV, is highest (1.58) at the lower end of that range. Within 1.5 eV of the Fermi level it is lowest (0.13) at +0.65 eV.", "The remaining notes are on the crystal's structure and ground state.", "Learned potentials relaxed some other structures of this formula and put them higher, and DFT didn't calculate them, so one may still be lower."]}, "run_times": {"this_property": ["Our DFT code, r²SCAN single point with density of states (6 atoms, 567 k-points, 3,468-point k-mesh for the density of states): 28 s on 4 vCPUs (AMD EPYC)."]}}